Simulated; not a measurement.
{"film": "amorphous In–Ga–Zn oxide (In:Ga:Zn = 4:2:3)", "defect": "an oxygen vacancy", "series": "Oxygen vacancies in amorphous In–Ga–Zn oxide (In:Ga:Zn = 4:2:3), from site to site", "method": "Plane-wave PAW DFT in our DFT code, at the one k-point (¼, ¼, ¼) and at the film's own fixed lattice. r²SCAN found the structures, with the middle of a smooth cutoff at 330 eV in the searches and then at 540 eV. HSE06, DD-PBE0 and HISS are single points at those structures, at 510 eV. DD-PBE0 has 1/ε∞ = 0.267 of exact exchange, by the film's calculated ε∞, and HISS is a double range-separated hybrid. An even number of electrons was relaxed without spin, and then tested for a lower magnetic state in r²SCAN, but in the hybrids only at saddles with a narrow gap. \"HSE06, relaxed\" is no single point, but has each structure converged again in HSE06. At each charge DFT relaxed starting structures about the site, and for a full shell that stayed there a learned potential proposed more. The lowest form at the site was taken, which needn't be the lowest in the cell. Where hops were searched, it then settled, step by step, into any lower minimum that it reaches with its electrons kept, either over less than 0.2 eV or, if that minimum is no hop away, by a way no higher than its lowest hop. Values are for the settled form unless they say otherwise. A vacancy lies at that O site of the perfect film which is left over when all O are matched to those by the least movement, so it can move while trapped electrons stay on some of the same metals. An ionised one often settles at another site, and its main level then includes that move. Annealing, which wasn't done, would let an ionised one find lower sites and the glass close up further about it, and so raise its levels. A hop moves an O or H by over 1.5 Å to another site, or changes what an H is bonded to. It keeps any trapped electrons at every minimum and saddle on its way, and in r²SCAN has a barrier back of at least 0.15 eV. Its barrier is r²SCAN's highest saddle over the start, with no zero-point energy or correction for images. Where it has several, those within 0.1 eV of that one were tested too, and some lower ones, as where its prefactor is large. Its rate adds the waiting time over any of them that lengthens the wait by a quarter or more in some method. An untested one may still be the slowest. A rate is along that one way, and counts no time in any minimum but the start. A hop's end may fall further. A single hop may be undone, so these aren't the activation energies of diffusion. Climbing-image nudged elastic bands (NEBs) ran towards the likeliest neighbouring minima. A saddle was sought at each hump, and any that converged was relaxed down both sides, until saddles, or NEBs with no hump, joined the two ends, or a few rounds had run. The lowest hops found are given, with each sort of end in turn. Rates are from harmonic transition-state theory with quantum modes and no thermal expansion, times Skodje and Truhlar's tunnelling factor for a parabolic barrier. A prefactor is one saddle's rate divided by exp(−barrier/kT), so it includes the zero-point energy, which the barrier leaves out. Every method's rate has r²SCAN's prefactor, in which any other mode within 15 cm⁻¹ of zero counts as 15. The modes are the whole cell's, at the lower cutoff. Structures and charges are r²SCAN's. In, Ga and Zn count as bonded to O within 2.65, 2.35 and 2.5 Å, and to H within 2.45, 2.2 and 2.25. A bond to O is broken or made if it passes that by 0.15 Å on both sides. Coordinates are in Å from the O, the vacant site, the H or the middle of two H.", "film's_making": "The film is modelled by 6 cubic, periodic and stoichiometric cells of 168 atoms, with no surface and no hydrogen of their own. A learned potential cooled each from a melt, at 10 K/ps from 1,900 to 700 K, at no pressure. 2 more of this film's cells were dropped for beginning to crystallise. r²SCAN relaxed the cells to zero pressure, though a cube keeps a shear stress of about 1 GPa, and aged them: it put a vacancy (neutral, and +2) or a proton at each O, or a hydride beside each metal atom, relaxed, undid that and relaxed again, and kept any form that was over 0.04 eV lower with no O–O or metal–metal bond. A wider search can still find lower ones. A sputtered or ALD film isn't made so, and its structure may differ.", "known_errors": "At 34 sites r²SCAN's search was repeated with twice the effort and another seed. Of their 50 lowest barriers, 37 stayed within 0.05 eV. The rest moved by a median of 24%, and three several-fold, mostly as the defect began in another form. At the full cutoff and with opposite finite differences, 12 hops' r²SCAN prefactors moved by 0.08 of a decade (root mean square; 20%), but the harmonic approximation itself wasn't tested. Converged again in cells eight times as large, in r²SCAN at the lower cutoff, 61 barriers moved by 0.10 eV (root mean square; 12% of their mean), and most where the defect rearranges the film widely. Nine more had saddles whose filled level lay over r²SCAN's conduction edge or within 0.3 eV of it, and at least four of those ionised. Even with their electrons kept at the defect, the nine fell by 25% on average (17% in HSE06 at those structures), and two by over 75%. At the same structures, 31 r²SCAN barriers differed in VASP by 0.05 eV (root mean square; 6%). Against the RPA at the same structures, 36 barriers of defects with H were on average 12% lower in r²SCAN, and 7 to 8% in HSE06 and DD-PBE0, while HISS's scattered by 12%. For 24 of bare vacancies, the root mean square difference was 5% in HSE06 and DD-PBE0, 10% in r²SCAN and 14% in HISS. ", "lab_check": "We found no measured barrier or rate that is known to be this defect's, so these values are unchecked. Models of films' anneals and transistors' drift that were built on like calculations have missed their tests against measurements.", "cell": {"atoms": "In32 Ga16 Zn24 O96", "side_Å": 13.0, "film's_density_g/cm³": 6.04}, "site": "cell 3, site 147 (InGaZn), an O that was chosen at random, apart from its cell's others", "charges": [{"charge": "+2", "start": {"vacant_O_site_in_the_perfect_film": {"its_metals_(and_how_many_O_each_has)": "Ga at 1.83 Å (4 O), Zn at 1.97 Å (4 O), In at 2.18 Å (5 O)", "Bader_charge_e": -1.31, "electron's_potential_energy_over_the_mean_at_O_eV": -0.06}}, "search": "12 relaxations at neighbouring places, 22 NEBs and 19 saddles", "hops": [{"hop": "the vacancy moves", "saddles_on_the_way": 1, "film's_change": {"furthest_move": "O by 2.92 Å", "move_over_0.5_Å": "8 O, 4 Zn, 1 Ga and 1 In", "bonds_broken": "3 In–O, 1 Ga–O and 5 Zn–O", "bonds_made": "6 In–O, 1 Ga–O and 4 Zn–O"}, "saddle": {"its_unstable_mode_moves_most": "O", "moving_O's_metals": "Zn at 1.90 Å (4 O), In at 2.07 Å (5 O), In at 2.26 Å (6 O)", "atoms_within_3.5_Å_of_the_moving_O_xyz": "O 0.00 0.00 0.00; Zn -0.31 1.30 -1.35; In 1.94 -0.52 0.50; In -1.45 0.82 1.52; O -1.85 1.99 -0.26; O 1.15 -2.07 1.64; O -2.61 -0.90 -1.09; Ga -1.46 -1.89 -1.96; O -2.28 -1.13 1.88; O 2.86 0.43 -1.39; O 0.89 2.83 -1.30; O -0.16 0.35 3.39; O -0.54 2.68 2.06; O 2.63 0.86 2.02; Zn 1.19 1.99 2.58; Zn -3.22 0.92 -0.98", "imaginary_wavenumber_cm⁻¹": 55}, "end": {"metals_about_the_emptied_site": "In2Zn2"}, "end_over_the_start_eV": {"r²SCAN": -1.92, "HSE06": -1.95, "DD-PBE0": -1.95, "HISS": -1.98, "HSE06, relaxed": -1.96}, "barrier_eV": {"r²SCAN": 0.28, "HSE06": 0.37, "DD-PBE0": 0.38, "HISS": 0.51, "HSE06, relaxed": 0.37}, "barrier's_range_across_methods": {"eV": 0.22, "percent_of_their_mean": 58}, "zero-point_change_eV": -0.05, "rates": {"100 °C": {"prefactor_THz": 46.0, "log10_of_the_rate_per_second": {"r²SCAN": 9.8, "HSE06": 8.7, "DD-PBE0": 8.5, "HISS": 6.8, "HSE06, relaxed": 8.6}, "range_in_decades": 3.0}, "250 °C": {"prefactor_THz": 39.0, "log10_of_the_rate_per_second": {"r²SCAN": 10.9, "HSE06": 10.0, "DD-PBE0": 9.9, "HISS": 8.7, "HSE06, relaxed": 10.0}, "range_in_decades": 2.2}, "400 °C": {"prefactor_THz": 37.0, "log10_of_the_rate_per_second": {"r²SCAN": 11.4, "HSE06": 10.8, "DD-PBE0": 10.7, "HISS": 9.8, "HSE06, relaxed": 10.8}, "range_in_decades": 1.7}}}, {"hop": "the vacancy moves", "saddles_on_the_way": 1, "film's_change": {"furthest_move": "O by 1.90 Å", "move_over_0.5_Å": "2 O, 1 Ga and 1 Zn", "bonds_broken": "1 Zn–O", "bonds_made": "1 In–O"}, "saddle": {"its_unstable_mode_moves_most": "O", "moving_O's_metals": "Ga at 1.76 Å (4 O), Zn at 1.85 Å (4 O)", "atoms_within_3.5_Å_of_the_moving_O_xyz": "O 0.00 0.00 0.00; Ga -0.58 -1.43 -0.85; Zn 0.54 1.76 0.21; O 1.21 1.47 2.05; Zn -2.41 1.47 0.29; O -1.03 -0.77 -2.59; O -1.14 2.49 1.12; O -2.03 -2.22 -0.04; In 2.62 -0.01 1.82; O 0.24 -2.99 -1.48; Zn 0.02 0.74 -3.27; O -1.65 -0.48 2.90; In -0.78 1.46 2.98; Zn -2.68 -1.52 1.54; O 1.54 -1.55 2.66", "imaginary_wavenumber_cm⁻¹": 156}, "end": {"metals_about_the_emptied_site": "InZn2"}, "end_over_the_start_eV": {"r²SCAN": -0.45, "HSE06": -0.51, "DD-PBE0": -0.52, "HISS": -0.62, "HSE06, relaxed": -0.5}, "barrier_eV": {"r²SCAN": 0.38, "HSE06": 0.35, "DD-PBE0": 0.35, "HISS": 0.3, "HSE06, relaxed": 0.35}, "barrier's_range_across_methods": {"eV": 0.08, "percent_of_their_mean": 22}, "zero-point_change_eV": 0.0, "rates": {"100 °C": {"prefactor_THz": 11.0, "log10_of_the_rate_per_second": {"r²SCAN": 7.9, "HSE06": 8.3, "DD-PBE0": 8.3, "HISS": 9.0, "HSE06, relaxed": 8.3}, "range_in_decades": 1.0}, "250 °C": {"prefactor_THz": 13.0, "log10_of_the_rate_per_second": {"r²SCAN": 9.4, "HSE06": 9.7, "DD-PBE0": 9.7, "HISS": 10.2, "HSE06, relaxed": 9.7}, "range_in_decades": 0.7}, "400 °C": {"prefactor_THz": 13.0, "log10_of_the_rate_per_second": {"r²SCAN": 10.3, "HSE06": 10.5, "DD-PBE0": 10.5, "HISS": 10.9, "HSE06, relaxed": 10.5}, "range_in_decades": 0.6}}}, {"hop": "the vacancy moves", "saddles_on_the_way": 1, "film's_change": {"furthest_move": "O by 2.31 Å", "move_over_0.5_Å": "6 O, 1 Ga, 2 Zn and 2 In", "bonds_broken": "2 In–O, 2 Ga–O and 4 Zn–O", "bonds_made": "3 In–O, 1 Ga–O and 3 Zn–O"}, "saddle": {"its_unstable_mode_moves_most": "O", "moving_O's_metals": "Zn at 2.02 Å (4 O), In at 2.04 Å (4 O), In at 2.20 Å (5 O)", "atoms_within_3.5_Å_of_the_moving_O_xyz": "O 0.00 0.00 0.00; Zn -1.42 1.33 0.54; In 0.92 -0.62 -1.71; In 0.54 -0.42 2.09; O -1.00 0.91 2.43; O 2.16 -1.58 1.43; O -0.56 3.04 0.17; Ga -2.73 -1.85 -0.41; O -0.13 0.06 -3.38; O 1.33 -2.64 -1.66; O -3.38 -0.62 0.68", "imaginary_wavenumber_cm⁻¹": 72}, "end": {"metals_about_the_emptied_site": "In3Zn"}, "end_over_the_start_eV": {"r²SCAN": -0.1, "HSE06": -0.21, "DD-PBE0": -0.22, "HISS": -0.32}, "barrier_eV": {"r²SCAN": 0.81, "HSE06": 0.8, "DD-PBE0": 0.81, "HISS": 0.87, "HSE06, relaxed": 0.79}, "barrier's_range_across_methods": {"eV": 0.08, "percent_of_their_mean": 10}, "zero-point_change_eV": -0.03, "rates": {"100 °C": {"prefactor_THz": 25.0, "log10_of_the_rate_per_second": {"r²SCAN": 2.4, "HSE06": 2.5, "DD-PBE0": 2.4, "HISS": 1.6, "HSE06, relaxed": 2.7}, "range_in_decades": 1.1}, "250 °C": {"prefactor_THz": 24.0, "log10_of_the_rate_per_second": {"r²SCAN": 5.5, "HSE06": 5.6, "DD-PBE0": 5.6, "HISS": 5.0, "HSE06, relaxed": 5.7}, "range_in_decades": 0.8}, "400 °C": {"prefactor_THz": 23.0, "log10_of_the_rate_per_second": {"r²SCAN": 7.3, "HSE06": 7.3, "DD-PBE0": 7.3, "HISS": 6.8, "HSE06, relaxed": 7.4}, "range_in_decades": 0.6}}, "notes": ["At the end, relaxing in HSE06 led to another structure, with a move of 0.7 Å, so that has no value."]}]}, {"charge": "0", "start": {"vacant_O_site_in_the_perfect_film": {"its_metals_(and_how_many_O_each_has)": "Ga at 1.83 Å (4 O), Zn at 1.97 Å (4 O), In at 2.18 Å (5 O)", "Bader_charge_e": -1.31, "electron's_potential_energy_over_the_mean_at_O_eV": -0.06}, "trapped_electrons": {"of_the_highest_filled_level": "Ga with 3 O has 21% (and gains 0.78 e), Zn with 3 O has 15% (and gains 0.38 e)", "closest_of_those_metals": "Ga–Zn at 2.53 Å, against 3.07 in the perfect film"}}, "search": "13 relaxations at neighbouring places, 16 NEBs and 17 saddles", "ionising": "It can give electrons to the conduction band. In r²SCAN the lowest such way found has its top 0.55 eV over the start. That is only an upper bound, and has no rate, since the band lies well over its true edge at this k-point. That way is lower than any hop that was found at this charge, so in r²SCAN it would probably ionise first.", "hops": [{"hop": "the vacancy moves", "saddles_on_the_way": 1, "film's_change": {"furthest_move": "O by 4.06 Å", "move_over_0.5_Å": "2 O, 1 In and 2 Zn", "bonds_broken": "1 In–O, 1 Ga–O and 3 Zn–O", "bonds_made": "1 In–O, 1 Ga–O and 2 Zn–O"}, "saddle": {"its_unstable_mode_moves_most": "O", "moving_O's_metals": "Zn at 1.93 Å (4 O), Zn at 1.95 Å (4 O), In at 2.34 Å (4 O)", "atoms_within_3.5_Å_of_the_moving_O_xyz": "O 0.00 0.00 0.00; Zn -0.20 -0.67 -1.80; Zn 0.26 0.48 1.87; In 0.44 2.26 -0.42; Ga -0.64 -2.37 0.62; O -1.32 -2.18 -1.08; O 1.26 2.10 1.46; O 1.79 -0.93 -2.09; Zn -2.36 1.77 -0.65; O -1.76 -1.77 1.87; In 2.88 -1.42 -0.37; O -1.47 1.08 2.71; Zn -2.69 -0.08 1.85; O -3.37 0.37 0.11; Zn -3.08 -1.22 -0.98; O -1.40 3.19 0.20", "imaginary_wavenumber_cm⁻¹": 281}, "end": {"trapped_electrons": {"of_the_highest_filled_level": "Zn with 3 O has 9% (and gains 0.42 e), In with 3 O has 9% (and gains 0.65 e)", "closest_of_those_metals": "Zn–In at 2.80 Å, against 3.63 in the perfect film"}, "metals_about_the_emptied_site": "InZn2"}, "end_over_the_start_eV": {"r²SCAN": -0.78, "HSE06": -0.8, "DD-PBE0": -0.81, "HISS": -0.83, "HSE06, relaxed": -0.79}, "barrier_eV": {"r²SCAN": 1.74, "HSE06": 1.98, "DD-PBE0": 2.1, "HISS": 2.48, "HSE06, relaxed": 2.0}, "barrier's_range_across_methods": {"eV": 0.75, "percent_of_their_mean": 36}, "zero-point_change_eV": -0.07, "rates": {"100 °C": {"prefactor_THz": 640.0, "log10_of_the_rate_per_second": {"DD-PBE0": -13.5}}, "250 °C": {"prefactor_THz": 510.0, "log10_of_the_rate_per_second": {"DD-PBE0": -5.5}}, "400 °C": {"prefactor_THz": 460.0, "log10_of_the_rate_per_second": {"DD-PBE0": -1.0}}}, "notes": ["At the saddle, in r²SCAN, HSE06, HISS and relaxed HSE06, the highest filled level lies over the conduction edge or within 0.3 eV of it, so in a larger cell the band may take its electrons."]}]}], "note_on_the_runs": "A run of rough relaxations has up to four, with the time of all and the steps of the longest.", "run_times": ["rough r²SCAN relaxations of a search, in our DFT code, 7 runs (167 atoms): 50 to 549 s each on 8 vCPUs (AMD EPYC).", "rough r²SCAN bands, with their saddles and descents, in our DFT code, 38 runs (167 atoms): 147 to 1,790 s each on 8 vCPUs (AMD EPYC, Intel Xeon).", "r²SCAN saddle search and single point, in our DFT code, 5 runs (167 atoms): 275 to 409 s each on 8 vCPUs (AMD EPYC, Intel Xeon).", "single points in HSE06, DD-PBE0, HISS, with the search for lower states, in our DFT code, 8 runs (167 atoms): 37 to 117 s each on one H200.", "HSE06 saddle search and single point, in our DFT code, 4 runs (167 atoms): 28 to 41 s each on one H200.", "r²SCAN relaxation and single point, in our DFT code, 4 runs (167 atoms): 245 to 279 s each on 8 vCPUs (AMD EPYC).", "HSE06 relaxation and single point, in our DFT code, 4 runs (167 atoms): 20 to 29 s each on one H200.", "the whole cell's rough r²SCAN force constants, by finite differences, in our DFT code, 6 runs (167 atoms): 160 to 190 s each on one H200."]}